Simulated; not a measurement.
{"material": "amorphous Ge₂₇Sb₁₃Se₃₁.₈S₂₈.₂", "family": "chalcogenide glasses", "design": {"Ge": 27, "As": 0, "Sb": 13, "Si": 0, "Ga": 0, "chalcogens": {"Se": 53, "S": 47}}, "nominal_atomic_percent": {"Ge": 27, "Sb": 13, "Se": 31.8, "S": 28.2}, "method": "One small cell of this glass, which a learned potential quenched from the melt. r²SCAN-D3 in the DFT code relaxed the atoms without spin, in a cell whose volume the potential had set, and HSE06 was run on the result. A gap lies between a cell's highest filled and lowest empty levels at Γ. The gap without tail states leaves about four orbitals per hundred atoms out of each band. The formation energy is from the elements' crystals, with no correction. The quench is many orders of magnitude faster than any real melt's, and the glass has no hydrogen or pores, so a deposited film may be denser or lighter. This composition may crystallise or unmix when it is really melted. In tests r²SCAN-D3 lowered the potential's resting cells by 20 to 75 meV/atom, so the potential's structures are approximate.", "check_against_measurements": "None of these values has been checked against measurements.", "atoms_in_the_cell": {"Ge": 21, "S": 22, "Sb": 10, "Se": 25}, "shows_crystalline_order": false, "formation_energy_ev_per_atom": -0.212, "r2scan_gap_ev": 0.958, "r2scan_gap_without_tail_states_ev": 1.787, "hse06_gap_ev": 1.376, "hse06_gap_without_tail_states_ev": 2.27, "relaxation": {"converged": true, "steps": 25, "energy_change_ev": -6.885, "largest_force_left_ev_per_angstrom": 0.061}, "structure_from_the_learned_potential": {"cubic_cell_side_angstrom": 13.115, "positions_angstrom": {"Ge": [[2.957, 7.816, 3.463], [3.539, 8.336, 9.319], [8.053, 2.836, 8.208], [12.725, 3.052, 6.233], [9.771, 5.885, 8.854], [6.074, 0.191, 7.465], [4.472, 11.057, 8.585], [12.68, 6.745, 4.016], [9.68, 8.17, 1.871], [7.286, 0.763, 2.014], [7.478, 4.698, 1.877], [12.889, 0.507, 12.734], [3.321, 0.405, 12.263], [10.221, 6.07, 0.454], [10.366, 9.782, 5.593], [12.981, 8.603, 1.217], [5.813, 10.982, 0.653], [12.924, 4.016, 9.202], [3.249, 9.495, 0.219], [6.208, 7.446, 1.582], [3.995, 6.799, 6.096]], "S": [[5.754, 2.446, 7.909], [5.43, 9.041, 8.345], [0.332, 12.196, 1.224], [9.655, 4.449, 2.119], [4.251, 2.448, 11.542], [5.79, 5.861, 6.954], [11.364, 11.448, 4.441], [8.674, 7.455, 7.739], [6.214, 2.818, 1.886], [10.825, 7.125, 10.382], [11.332, 3.033, 10.399], [2.919, 5.782, 4.418], [1.241, 0.732, 11.121], [4.196, 12.254, 6.724], [11.298, 1.366, 6.07], [5.043, 9.812, 12.024], [6.653, 6.13, 3.393], [0.922, 5.207, 10.679], [9.492, 0.876, 2.26], [8.866, 0.867, 8.875], [11.084, 9.755, 1.13], [3.947, 6.923, 10.974]], "Sb": [[2.746, 2.263, 4.253], [12.692, 12.406, 6.312], [9.864, 9.055, 9.167], [11.3, 0.813, 9.426], [3.936, 3.635, 0.501], [8.07, 12.947, 5.657], [9.89, 2.108, 0.134], [6.023, 3.833, 5.572], [3.128, 5.033, 9.629], [12.588, 0.533, 2.993]], "Se": [[5.991, 12.431, 9.715], [7.367, 9.534, 1.958], [8.128, 10.4, 6.17], [1.579, 12.978, 4.581], [11.801, 9.3, 7.437], [10.74, 12.9, 11.865], [12.394, 2.607, 0.686], [1.213, 2.576, 7.912], [0.867, 9.046, 3.43], [2.689, 1.691, 1.629], [2.45, 10.431, 9.615], [3.765, 11.137, 1.869], [6.208, 12.809, 3.812], [0.43, 3.519, 4.078], [1.097, 9.303, 12.417], [8.177, 4.468, 9.907], [7.079, 5.973, 12.992], [2.239, 6.954, 7.789], [10.261, 7.705, 4.257], [12.662, 6.242, 1.45], [11.714, 5.083, 7.378], [6.852, 12.942, 12.988], [3.687, 7.292, 1.218], [4.401, 8.878, 4.987], [8.56, 3.551, 5.984]]}}, "structure_relaxed_by_dft": {"cubic_cell_side_angstrom": 13.115, "positions_angstrom": {"Ge": [[3.178, 7.452, 3.111], [3.402, 8.149, 8.96], [7.941, 2.981, 8.366], [0.134, 3.489, 6.576], [9.403, 6.424, 9.226], [6.08, 0.245, 7.456], [4.352, 10.994, 8.435], [13.048, 6.014, 3.665], [10.136, 7.777, 2.268], [7.088, 0.744, 1.901], [7.492, 4.942, 1.939], [12.805, 0.5, 12.687], [3.423, 0.683, 11.673], [10.08, 6.187, 0.298], [10.3, 9.731, 6.139], [0.093, 8.307, 1.117], [5.94, 10.66, 0.623], [12.681, 4.135, 9.029], [3.303, 9.27, 0.084], [6.538, 8.44, 1.97], [4.014, 6.668, 5.88]], "S": [[5.753, 2.446, 8.014], [5.241, 8.986, 8.018], [0.327, 12.394, 1.286], [9.639, 4.303, 1.854], [4.257, 3.155, 11.411], [5.622, 5.692, 7.016], [11.205, 11.634, 4.925], [8.413, 7.706, 7.698], [6.209, 3.065, 1.652], [9.562, 7.888, 10.891], [11.119, 3.14, 10.331], [3.23, 5.447, 4.179], [1.076, 0.686, 11.01], [4.178, 12.344, 6.668], [11.698, 1.693, 6.308], [4.958, 9.745, 11.814], [7.099, 5.888, 3.88], [0.895, 5.058, 10.651], [9.261, 0.95, 2.192], [8.67, 0.957, 9.042], [11.398, 9.475, 1.421], [4.045, 6.758, 10.568]], "Sb": [[2.844, 1.568, 4.845], [12.701, 12.558, 6.564], [8.681, 9.622, 9.237], [11.13, 0.876, 9.464], [3.767, 3.522, 0.678], [8.092, 12.998, 5.691], [9.672, 2.249, 0.128], [6.3, 4.015, 5.337], [3.035, 4.698, 9.605], [12.627, 0.822, 3.071]], "Se": [[5.988, 12.24, 9.572], [8.481, 9.275, 3.047], [7.812, 10.568, 6.288], [1.359, 12.51, 4.51], [10.999, 10.535, 8.479], [10.657, 12.896, 11.887], [12.195, 2.577, 0.655], [2.119, 2.187, 7.225], [1.085, 8.565, 3.325], [3.157, 1.12, 1.025], [2.286, 10.234, 9.327], [3.704, 10.914, 1.703], [6.158, 12.877, 3.786], [1.134, 2.884, 3.396], [1.116, 9.294, 12.332], [7.881, 4.703, 9.993], [7.291, 6.548, 0.25], [2.137, 6.874, 7.37], [10.915, 6.863, 4.323], [12.873, 5.977, 1.045], [11.392, 5.955, 8.091], [6.581, 12.997, 12.914], [3.623, 6.978, 0.871], [4.526, 8.648, 4.662], [8.718, 3.705, 6.251]]}}, "run_times": ["a learned potential's quench at 0.5 K/ps in LAMMPS, 4 melts to a run, 4 runs (400 to 401 atoms): 4,846 to 6,051 s each on 4 vCPUs (AMD EPYC, Intel Xeon).", "a learned potential's quench of 6 small cells in LAMMPS (78 atoms): 240 s on 4 vCPUs (AMD EPYC).", "r²SCAN-D3 relaxation, 6 runs (77 to 78 atoms): 178 to 326 s each on 16 vCPUs (AMD EPYC, Intel Xeon).", "r²SCAN-D3 single point, 6 runs (77 to 78 atoms): 8 to 14 s each on 16 vCPUs (AMD EPYC).", "HSE06 single point, 6 runs (77 to 78 atoms): 32 to 43 s each on 16 vCPUs (AMD EPYC, Intel Xeon)."]}